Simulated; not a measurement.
{"material": "Cmcm InBr(110) on P4₂/nmc ZrO₂(100)", "family": "junctions of semiconductors and insulators", "design": {"substrate": "ZrO2 P4_2/nmc", "film": "InBr", "fit": 1}, "method": "One abrupt interface between two stoichiometric slabs in vacuum, at 0 K, with the film strained to the substrate. Indices are on the axes of each space group's standard setting. Each crystal was relaxed beforehand in r²SCAN+rVV10 in VASP. The learned potential PET-MAD ranked its faces and endings, and with D3 chose the arrangement, and but for magnetic metals and some other magnets set the film's thinning and inner displacements and each slab's far face, which DFT holds as they are. r²SCAN+rVV10 in our DFT code (PAW, 480 eV, dipole correction) relaxed up to 6 Å on each side of the interface, and the same atoms of each slab alone, for up to three pairs of endings. The values are those of the pair with the highest work of separation less the cost of its two cuts, which is the potential's less what the bare slabs gain in DFT. Band edges are those of the unstrained bulk crystals in HSE06, plus any spin–orbit shift from r²SCAN in VASP, lined up by the atoms' potentials in each slab's middle, and followed to the interface along any field there.", "check_against_measurements": {"summary": "The valence offsets were compared with published measurements on 103 pairs, whatever face was measured, and the conduction offsets on 40, many of them derived from measured gaps. They were 0.91 and 0.93 eV off (root mean square). Half of the valence offsets were within 0.38 eV, but 19 missed by over 1 eV, and the worst by 3.9 eV. Sorted afterwards, those with a face that is said to be made neutral by a partly filled plane, or with a warning of a field, did no better than predicting no change, and those with a gap of over 6 eV were about 1.2 eV off. The work and the dipole are unchecked. About a fifth of the library was added after this comparison: most of its magnets, ordered alloys and semimetals, every crystal of over 24 atoms, and those with Pr, Nd or a noble gas.", "properties": {"valence offset": {"bar": "missed, with a mean error in a change of 0.92 eV, against a bar of 0.35 and 1.76 for predicting no change", "least_change_taken_as_resolved": "0.95 eV"}, "conduction offset": {"bar": "missed, with a mean error in a change of 0.70 eV, against a bar of 0.35 and 1.42 for predicting no change", "least_change_taken_as_resolved": "0.95 eV"}}}, "known_limit": "Our DFT code often warns that a k-mesh, which is shifted off Γ, lacks the crystal's symmetry. For 107 bulk crystals with that warning, the HSE06 gaps were within 0.1 eV of VASP's. Its effect on the slabs is untested.", "warnings": ["Nothing tests how far the two crystals would react in time, or whether this interface could be grown. Other faces, endings or oxygen contents can give very different values."], "caution": "Some of these results are doubtful; see the notes after them.", "substrate": {"formula": "ZrO2", "space_group": "P4_2/nmc", "lattice_lengths_A": [3.596, 3.596, 5.201], "face": "(100)", "cells_in_the_ending": 1, "outer_planes_before_relaxing": "ZrO₂, ZrO₂ at 1.8 Å", "on_the_relaxed_bare_face": "each element's outermost atom lies at a depth of 0.0 Å for O and 0.3 Å for Zr", "hse06_gap_eV": 5.69, "r2scan_rvv10_gap_without_spin_orbit_coupling_eV": 4.58, "spin_orbit_coupling_included": true, "bare_ionisation_energy_eV": 7.11, "bare_electron_affinity_eV": 1.42}, "film": {"formula": "InBr", "space_group": "Cmcm", "lattice_lengths_A": [4.499, 12.216, 4.54], "face": "(110)", "cells_in_the_ending": 1, "outer_planes_before_relaxing": "In, Br at 1.0 Å, Br at 2.3 Å", "on_the_relaxed_bare_face": "each element's outermost atom lies at a depth of 0.0 Å for In and 0.9 Å for Br", "note": "The lattice lengths are the unstrained crystal's, and the bare levels the strained film's.", "hse06_gap_eV": 1.31, "r2scan_rvv10_gap_without_spin_orbit_coupling_eV": 1.1, "spin_orbit_coupling_included": true, "bare_ionisation_energy_eV": 4.67, "bare_electron_affinity_eV": 3.37}, "fit": "2 cells of InBr(110) on 3 of ZrO₂(100), with [1-10] along [011], in 56.1 Å² and 147 atoms; the film is strained by −1.5% and −3.6% in the plane and +2.8% along its normal", "values": {"valence_offset_eV": 3.1, "conduction_offset_eV": -1.29, "work_of_separation_J_per_m2": 0.87, "shortest_distance_across_A": 2.27, "interface_dipole_eV": 0.66, "alignment": "straddling (type I), with the lower conduction edge in InBr and the higher valence edge in InBr"}, "standard_errors": {}, "definitions": {"valence_offset_eV": "The film's valence edge less the substrate's.", "conduction_offset_eV": "The film's conduction edge less the substrate's.", "work_of_separation_J_per_m2": "The energy to part the interface into two relaxed slabs, with the film still strained.", "shortest_distance_across_A": "The shortest distance between an atom of the substrate and one of the film.", "interface_dipole_eV": "How far joining raises the film's levels against the substrate's, from where a common vacuum level puts them."}, "search": ["the learned potential PET-MAD, with D3's dispersion, relaxed 32 placings of 2 pairs of endings, and has a work of separation of 0.91 J/m² for this one", "ZrO₂ ends, before relaxing and in one cell of its face, in ZrO₂, ZrO₂ at 1.8 Å", "InBr ends, before relaxing and in one cell of its face, in In, Br at 1.0 Å, Br at 2.3 Å"], "other_endings": ["in the same DFT with InBr ending in Br, In at 1.0 Å, In at 1.9 Å, Br at 2.9 Å, which ranks 0.12 J/m² behind: valence offset +3.71 eV, conduction offset −0.67 eV, dipole +1.89 eV and work of separation 0.79 J/m², with a bare ionisation energy of 5.29 eV for InBr and In–O nearest across (its joined cell's furthest atom, of In, moved 3.57 Å; less sure, for a rearranged joined cell)"], "bonding": "shortest distance across 2.27 Å (In–O, the film's atom first); contacts within 1.17 times their covalent radii and 0.7 Å of both atoms' shortest: In–O 5.3 per nm² at 2.27–2.36 Å, Br–Zr 5.3 per nm² at 2.79–2.83 Å", "structure": {"cell_A": [[3.596, 5.201, 0.0], [-7.192, 5.201, 0.0], [0.0, 0.0, 60.48]], "symbols": "Zr O O Zr O O Zr O O Zr O O Zr O O Zr O O Zr O O Zr O O Zr O O Zr O O Zr O O Zr O O Zr O O Zr O O Zr O O Zr O O Zr O O Zr O O Zr O O Zr O O Zr O O Zr O O Zr O O Zr O O Zr O O Zr O O Zr O O Zr O O Zr O O Zr O O Zr O O Zr O O Zr O O In Br Br In In Br Br In In Br Br In In Br Br In In Br Br In In Br Br In In Br Br In In Br Br In In Br Br In In Br Br In In Br Br In In Br Br In", "substrate_atoms": 99, "positions_from_the_learned_potential_A": [[-3.6, 7.31, 8.02], [-1.8, 6.18, 7.68], [-1.8, 8.63, 7.74], [-1.8, 4.76, 9.29], [-3.59, 5.95, 9.54], [-3.6, 8.59, 9.58], [-3.59, 7.75, 11.51], [-1.8, 6.8, 11.51], [-5.4, 4.19, 11.35], [-1.8, 5.2, 13.19], [-3.6, 6.24, 13.19], [-3.6, 8.84, 13.19], [-3.6, 7.8, 14.99], [-1.8, 6.76, 14.99], [-5.39, 4.16, 14.99], [-1.8, 5.2, 16.79], [-3.6, 6.24, 16.79], [-3.6, 8.84, 16.79], [-3.6, 7.8, 18.59], [-1.8, 6.76, 18.59], [-5.39, 4.16, 18.59], [-1.8, 5.2, 20.39], [-3.6, 6.24, 20.39], [-3.6, 8.84, 20.39], [-3.6, 7.77, 22.1], [-1.8, 6.77, 22.18], [-5.45, 4.17, 22.18], [-1.77, 5.01, 24.13], [-3.6, 6.1, 24.03], [-3.62, 8.72, 23.99], [-3.57, 7.47, 25.6], [-1.76, 6.47, 25.73], [-1.81, 8.98, 25.77], [-0.0, 2.11, 8.02], [-5.39, 6.18, 7.68], [1.8, 3.43, 7.74], [-5.39, 4.76, 9.29], [0.0, 0.75, 9.54], [-0.0, 3.39, 9.58], [0.0, 2.55, 11.51], [-5.39, 6.8, 11.51], [1.8, 4.19, 11.35], [-5.39, 5.2, 13.19], [0.0, 1.04, 13.19], [0.0, 3.64, 13.19], [0.0, 2.6, 14.99], [-5.39, 6.76, 14.99], [1.8, 4.16, 14.99], [-5.39, 5.2, 16.79], [0.0, 1.04, 16.79], [0.0, 3.64, 16.79], [0.0, 2.6, 18.59], [-5.39, 6.76, 18.59], [1.8, 4.16, 18.59], [-5.39, 5.2, 20.39], [0.0, 1.04, 20.39], [0.0, 3.64, 20.39], [-0.0, 2.56, 22.1], [-5.4, 6.75, 22.21], [1.82, 4.18, 22.2], [-5.42, 5.01, 24.08], [-0.06, 0.94, 24.06], [0.08, 3.55, 23.97], [-0.05, 2.4, 25.63], [-5.43, 6.44, 25.78], [1.82, 3.76, 25.9], [-0.0, 7.31, 8.02], [1.8, 6.18, 7.68], [-1.8, 3.43, 7.74], [1.8, 4.76, 9.29], [0.0, 5.95, 9.54], [-3.6, 3.39, 9.58], [0.0, 7.75, 11.51], [-1.8, 1.6, 11.51], [-1.8, 4.19, 11.35], [1.8, 5.2, 13.19], [0.0, 6.24, 13.19], [-3.6, 3.64, 13.19], [-3.6, 2.6, 14.99], [-1.8, 1.56, 14.99], [-1.8, 4.16, 14.99], [1.8, 5.2, 16.79], [0.0, 6.24, 16.79], [-3.6, 3.64, 16.79], [-3.6, 2.6, 18.59], [-1.8, 1.56, 18.59], [-1.8, 4.16, 18.59], [1.8, 5.2, 20.39], [0.0, 6.24, 20.39], [-3.6, 3.64, 20.39], [0.01, 7.75, 22.1], [-1.79, 1.58, 22.11], [-1.77, 4.17, 22.21], [1.8, 4.96, 24.17], [0.07, 6.13, 24.02], [-3.65, 3.56, 23.94], [0.0, 7.6, 25.59], [1.78, 6.4, 25.94], [-1.79, 3.7, 25.68], [-1.63, 3.67, 52.8], [0.34, 6.55, 51.9], [0.32, 2.57, 50.69], [2.27, 5.38, 49.73], [-0.78, 4.92, 48.41], [-2.35, 2.63, 47.48], [1.15, 3.77, 46.19], [-0.41, 1.5, 45.13], [0.06, 6.14, 44.21], [-1.49, 3.87, 43.14], [2.01, 5.02, 41.85], [0.45, 2.74, 40.79], [-2.68, 2.19, 39.87], [-0.63, 5.12, 38.8], [-0.73, 1.06, 37.51], [1.31, 3.99, 36.45], [-1.82, 3.43, 35.53], [0.22, 6.36, 34.46], [0.11, 2.4, 33.2], [2.17, 5.3, 32.12], [-0.34, 5.39, 29.73], [-3.75, 2.94, 28.37], [-0.11, 2.63, 28.43], [1.98, 5.05, 27.77], [-5.22, 6.27, 52.8], [-3.25, 9.15, 51.9], [-3.28, 5.17, 50.69], [-1.33, 7.98, 49.73], [-4.37, 7.52, 48.41], [-5.95, 5.23, 47.48], [-2.45, 6.37, 46.19], [-4.01, 4.1, 45.13], [-3.54, 8.75, 44.21], [-5.09, 6.47, 43.14], [-1.59, 7.62, 41.85], [-3.15, 5.34, 40.79], [-6.27, 4.79, 39.87], [-4.23, 7.72, 38.8], [-4.33, 3.66, 37.51], [-2.29, 6.59, 36.45], [-5.41, 6.03, 35.53], [-3.37, 8.96, 34.46], [-3.33, 4.93, 33.23], [-1.27, 7.75, 32.07], [-4.5, 7.22, 31.48], [-6.02, 4.97, 30.72], [-3.64, 6.77, 28.37], [-5.81, 4.98, 27.63]], "relaxed_positions_A": [[-3.6, 7.31, 8.02], [-1.8, 6.18, 7.68], [-1.8, 8.63, 7.74], [-1.8, 4.76, 9.29], [-3.59, 5.95, 9.54], [-3.6, 8.59, 9.58], [-3.59, 7.75, 11.51], [-1.8, 6.8, 11.51], [-5.4, 4.19, 11.35], [-1.8, 5.2, 13.19], [-3.6, 6.24, 13.19], [-3.6, 8.84, 13.19], [-3.6, 7.8, 14.99], [-1.8, 6.76, 14.99], [-5.39, 4.16, 14.99], [-1.8, 5.2, 16.79], [-3.6, 6.24, 16.79], [-3.6, 8.84, 16.79], [-3.6, 7.8, 18.59], [-1.8, 6.76, 18.59], [-5.39, 4.16, 18.59], [-1.8, 5.2, 20.39], [-3.6, 6.24, 20.39], [-3.6, 8.84, 20.39], [-3.6, 7.78, 22.12], [-1.8, 6.78, 22.16], [-5.45, 4.17, 22.18], [-1.76, 5.01, 24.14], [-3.6, 6.11, 24.01], [-3.62, 8.73, 24.01], [-3.58, 7.46, 25.61], [-1.76, 6.46, 25.72], [-1.8, 8.96, 25.78], [-0.0, 2.11, 8.02], [-5.39, 6.18, 7.68], [1.8, 3.43, 7.74], [-5.39, 4.76, 9.29], [0.0, 0.75, 9.54], [-0.0, 3.39, 9.58], [0.0, 2.55, 11.51], [-5.39, 6.8, 11.51], [1.8, 4.19, 11.35], [-5.39, 5.2, 13.19], [0.0, 1.04, 13.19], [0.0, 3.64, 13.19], [0.0, 2.6, 14.99], [-5.39, 6.76, 14.99], [1.8, 4.16, 14.99], [-5.39, 5.2, 16.79], [0.0, 1.04, 16.79], [0.0, 3.64, 16.79], [0.0, 2.6, 18.59], [-5.39, 6.76, 18.59], [1.8, 4.16, 18.59], [-5.39, 5.2, 20.39], [0.0, 1.04, 20.39], [0.0, 3.64, 20.39], [-0.0, 2.57, 22.12], [-5.4, 6.76, 22.18], [1.82, 4.19, 22.21], [-5.42, 5.0, 24.1], [-0.06, 0.95, 24.03], [0.08, 3.56, 23.98], [-0.06, 2.38, 25.64], [-5.42, 6.42, 25.77], [1.81, 3.74, 25.91], [-0.0, 7.31, 8.02], [1.8, 6.18, 7.68], [-1.8, 3.43, 7.74], [1.8, 4.76, 9.29], [0.0, 5.95, 9.54], [-3.6, 3.39, 9.58], [0.0, 7.75, 11.51], [-1.8, 1.6, 11.51], [-1.8, 4.19, 11.35], [1.8, 5.2, 13.19], [0.0, 6.24, 13.19], [-3.6, 3.64, 13.19], [-3.6, 2.6, 14.99], [-1.8, 1.56, 14.99], [-1.8, 4.16, 14.99], [1.8, 5.2, 16.79], [0.0, 6.24, 16.79], [-3.6, 3.64, 16.79], [-3.6, 2.6, 18.59], [-1.8, 1.56, 18.59], [-1.8, 4.16, 18.59], [1.8, 5.2, 20.39], [0.0, 6.24, 20.39], [-3.6, 3.64, 20.39], [0.01, 7.75, 22.12], [-1.79, 1.6, 22.08], [-1.77, 4.17, 22.2], [1.81, 4.95, 24.2], [0.07, 6.15, 24.0], [-3.65, 3.57, 23.94], [0.01, 7.59, 25.6], [1.78, 6.38, 25.94], [-1.79, 3.69, 25.68], [-1.64, 3.68, 52.82], [0.33, 6.57, 51.92], [0.31, 2.59, 50.72], [2.25, 5.4, 49.75], [-0.79, 4.94, 48.43], [-2.36, 2.65, 47.51], [1.14, 3.79, 46.22], [-0.42, 1.52, 45.16], [0.05, 6.16, 44.23], [-1.5, 3.89, 43.17], [2.0, 5.03, 41.88], [0.44, 2.76, 40.82], [-2.69, 2.2, 39.89], [-0.65, 5.13, 38.83], [-0.74, 1.08, 37.54], [1.3, 4.01, 36.48], [-1.83, 3.45, 35.55], [0.21, 6.38, 34.49], [0.04, 2.43, 33.2], [2.1, 5.37, 32.1], [-0.51, 5.38, 29.74], [-3.73, 2.93, 28.37], [-0.11, 2.61, 28.42], [1.98, 5.03, 27.86], [-5.23, 6.28, 52.82], [-3.27, 9.17, 51.92], [-3.29, 5.19, 50.72], [-1.34, 8.0, 49.75], [-4.38, 7.54, 48.43], [-5.96, 5.25, 47.51], [-2.46, 6.39, 46.22], [-4.02, 4.12, 45.16], [-3.55, 8.76, 44.23], [-5.1, 6.49, 43.17], [-1.6, 7.63, 41.88], [-3.16, 5.36, 40.82], [-6.28, 4.81, 39.89], [-4.24, 7.74, 38.83], [-4.34, 3.68, 37.54], [-2.3, 6.61, 36.48], [-5.42, 6.05, 35.55], [-3.38, 8.98, 34.49], [-3.34, 4.95, 33.25], [-1.32, 7.79, 32.18], [-4.54, 7.27, 31.56], [-6.04, 5.02, 30.77], [-3.63, 6.8, 28.36], [-5.8, 4.93, 27.69]], "largest_force_eV_per_A": 0.061}, "notes_on_the_results": {"warnings": ["The joined cell has rearranged, moving an atom of Br in InBr by 2.2 Å, and another search could end elsewhere."]}, "run_times": ["structure search with the learned potential PET-MAD and D3 (147 atoms): 405 s on 16 vCPUs (AMD EPYC).", "r²SCAN+rVV10 potentials and edges of a bulk crystal in our DFT code, 2 runs (4 to 6 atoms): 4 to 7 s each on 16 vCPUs (AMD EPYC).", "HSE06 band edges of a bulk crystal in our DFT code, 2 runs (4 to 6 atoms): 6 to 8 s each on 16 vCPUs (AMD EPYC).", "r²SCAN+rVV10 relaxation of a slab in our DFT code, 5 runs (48 to 147 atoms): 42 to 702 s each on 16 vCPUs (AMD EPYC, Intel Xeon).", "r²SCAN+rVV10 single point of a slab in our DFT code, 5 runs (48 to 147 atoms): 30 to 334 s each on 16 vCPUs (AMD EPYC, Intel Xeon)."]}